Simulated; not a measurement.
{"material": "Cmcm Hf₃AlN(001) on Fm-3m MgS(100)", "family": "metals on semiconductors and insulators", "design": {"substrate": "MgS", "film": "Hf3AlN", "fit": 1}, "method": "One abrupt interface between two stoichiometric slabs in vacuum, at 0 K, with the film strained to the substrate. Indices are on the axes of each space group's standard setting. Each crystal was relaxed beforehand in r²SCAN+rVV10 in VASP. The learned potential PET-MAD ranked its faces and endings, and with D3 chose the arrangement, and but for magnetic metals and some other magnets set the film's thinning and inner displacements and each slab's far face, which DFT holds as they are. r²SCAN+rVV10 in our DFT code (PAW, 480 eV, dipole correction) relaxed up to 6 Å on each side of the interface, and the same atoms of each slab alone, for up to three pairs of endings. The values are those of the pair with the highest work of separation less the cost of its two cuts, which is the potential's less what the bare slabs gain in DFT. Band edges are those of the unstrained bulk crystals in HSE06, plus any spin–orbit shift from r²SCAN in VASP, lined up by the atoms' potentials in each slab's middle, and followed to the interface along any field there.", "check_against_measurements": {"summary": "The barriers were compared with published measurements on 249 pairs, whatever face was measured and with a pair's two barriers related by its measured gap, and were 0.45 eV off for electrons and 0.53 for holes (root mean square), with the largest misses on wide gaps. Their differences between two substrates under one metal beat predicting none, though for electrons only narrowly without the gaps of over 5 eV, but those between two metals on one substrate didn't: they were 0.44 eV off against 0.38, though 70% of those measured at 0.2 eV or more had the right sign. The works were compared with those of 62 pairs, mostly from liquid drops on ceramics or glass and then raised by 28% (the median by which the solid metals' calculated surface energies exceed their liquids' measured surface tensions), and were 0.76 J/m² too high on average, most of all on nitrides, SiC and diamond, and their differences were worse than predicting none (1.04 against 0.54 J/m²). The dipole is unchecked. Where two metals' barriers were calculated to differ by 0.65 eV or more, the measured difference was typically a third of that, so a ranking of metals is the calculation's, and may not hold in real contacts. The 25 electron barriers that were calculated at 0.6 eV or less, with 1.5 eV or more for holes, were 0.5 eV too low on average. About a fifth of the library was added after this comparison: most of its magnets, ordered alloys and semimetals, every crystal of over 24 atoms, and those with Pr, Nd or a noble gas. Eleven electron barriers with those metals, seven of them Cr's, were then 0.77 eV off, or 0.43 without Cr on BN, which was 2.2 eV too low. Three more were stopped unfinished.", "properties": {"electron barrier": {"bar": "missed, with an error in a change of substrate of 0.63 eV, against a bar of 0.40 and 1.31 for predicting no change", "least_change_taken_as_resolved": "0.65 eV"}, "hole barrier": {"bar": "missed, with an error in a change of substrate of 0.80 eV, against a bar of 0.40 and 1.71 for predicting no change", "least_change_taken_as_resolved": "0.8 eV"}}, "failed": {"a barrier's change between two metals on one substrate": "an error of 0.44 eV, against a bar of 0.40 and 0.38 for predicting no change", "work of separation": "an error in a change of 1.04 J/m², against a bar of 0.45 and 0.54 for predicting no change"}}, "known_limit": "Against measurements of liquid metals on crystals with a gap, this method's works of separation did worse than predicting no change. They are those of ideal, clean faces, and can be many times the measured ones, above all on diamond, SiC and nitrides. Our DFT code often warns that a k-mesh, which is shifted off Γ, lacks the crystal's symmetry. For 107 bulk crystals with that warning, the HSE06 gaps were within 0.1 eV of VASP's. Its effect on the slabs is untested.", "warnings": ["Nothing tests how far the two crystals would react in time, or whether this interface could be grown. Other faces, endings or oxygen contents can give very different values."], "substrate": {"formula": "MgS", "space_group": "Fm-3m", "lattice_lengths_A": [5.18, 5.18, 5.18], "face": "(100)", "cells_in_the_ending": 1, "outer_planes_before_relaxing": "MgS, MgS at 2.6 Å", "on_the_relaxed_bare_face": "each element's outermost atom lies at a depth of 0.0 Å for S and 0.2 Å for Mg", "hse06_gap_eV": 3.83, "r2scan_rvv10_gap_without_spin_orbit_coupling_eV": 3.46, "spin_orbit_coupling_included": false, "bare_ionisation_energy_eV": 5.99, "bare_electron_affinity_eV": 2.16}, "film": {"formula": "Hf3AlN", "space_group": "Cmcm", "lattice_lengths_A": [3.295, 11.325, 8.834], "face": "(001)", "cells_in_the_ending": 1, "outer_planes_before_relaxing": "Hf, N at 0.4 Å, Hf at 0.7 Å, HfAl at 2.6 Å", "on_the_relaxed_bare_face": "each element's outermost atom lies at a depth of 0.0 Å for Hf, 0.2 Å for N and 2.5 Å for Al", "note": "The lattice lengths are the unstrained crystal's, and the bare levels the strained film's.", "bare_work_function_eV": 3.68}, "fit": "8 cells of Hf₃AlN(001) on 11 of MgS(100), with [110] along [01-2], in 147.6 Å² and 274 atoms; the film is strained by +0.8% and −1.9% in the plane and +0.6% along its normal", "values": {"electron_barrier_eV": 0.5, "hole_barrier_eV": 3.34, "work_of_separation_J_per_m2": 1.07, "shortest_distance_across_A": 2.34, "interface_dipole_eV": 1.02}, "standard_errors": {}, "definitions": {"electron_barrier_eV": "The substrate's conduction edge less the Fermi level.", "hole_barrier_eV": "The Fermi level less the substrate's valence edge.", "work_of_separation_J_per_m2": "The energy to part the interface into two relaxed slabs, with the film still strained.", "shortest_distance_across_A": "The shortest distance between an atom of the substrate and one of the film.", "interface_dipole_eV": "How far joining raises the film's levels against the substrate's, from where a common vacuum level puts them."}, "search": ["the learned potential PET-MAD, with D3's dispersion, relaxed 32 placings of 2 pairs of endings, and has a work of separation of 1.45 J/m² for this one", "MgS ends, before relaxing and in one cell of its face, in MgS, MgS at 2.6 Å", "Hf₃AlN ends, before relaxing and in one cell of its face, in Hf, N at 0.4 Å, Hf at 0.7 Å, HfAl at 2.6 Å"], "other_endings": ["in the same DFT with Hf₃AlN ending in HfAl, Hf at 1.8 Å, N at 2.2 Å, Hf at 2.6 Å, which ranks 0.16 J/m² behind: electron barrier 0.78 eV, hole barrier 3.06 eV, dipole +1.08 eV and work of separation 0.90 J/m², with a bare work function of 4.01 eV for Hf₃AlN and Al–S nearest across (its joined cell's furthest atom, of S, moved 0.44 Å)"], "bonding": "shortest distance across 2.34 Å (N–Mg, the film's atom first); contacts within 1.17 times their covalent radii and 0.7 Å of both atoms' shortest: N–Mg 1.4 per nm² at 2.34–2.47 Å, Hf–S 10.8 per nm² at 2.57–3.21 Å, Hf–Mg 12.2 per nm² at 2.87–3.65 Å", "structure": {"cell_A": [[3.663, 10.989, 0.0], [-10.989, 7.326, 0.0], [0.0, 0.0, 43.2]], "symbols": "Mg S Mg S Mg S Mg S Mg S Mg S Mg S Mg S Mg S Mg S Mg S Mg S Mg S Mg S Mg S Mg S Mg S Mg S Mg S Mg S Mg S Mg S Mg S Mg S Mg S Mg S Mg S Mg S Mg S Mg S Mg S Mg S Mg S Mg S Mg S Mg S Mg S Mg S Mg S Mg S Mg S Mg S Mg S Mg S Mg S Mg S Mg S Mg S Mg S Mg S Mg S Mg S Mg S Mg S Mg S Mg S Mg S Mg S Mg S Mg S Mg S Mg S Mg S Mg S Mg S Mg S Mg S Mg S Mg S Mg S Mg S Mg S Mg S Mg S Mg S Mg S Mg S Hf Al Hf N Hf Hf Al Hf N Hf Hf Al Hf N Hf Hf Al Hf N Hf Hf Al Hf N Hf Hf Al Hf N Hf Hf Al Hf N Hf Hf Al Hf N Hf Hf Al Hf N Hf Hf Al Hf N Hf Hf Al Hf N Hf Hf Al Hf N Hf Hf Al Hf N Hf Hf Al Hf N Hf Hf Al Hf N Hf Hf Al Hf N Hf Hf Al Hf N Hf Hf Al Hf N Hf Hf Al Hf N Hf Hf Al Hf N Hf Hf Al Hf N Hf Hf Al Hf N Hf Hf Al Hf N Hf Hf Al Hf N Hf", "substrate_atoms": 154, "positions_from_the_learned_potential_A": [[-3.67, 10.99, 6.97], [-5.5, 9.15, 6.78], [-5.49, 9.16, 9.39], [-7.33, 10.99, 9.47], [-7.33, 7.33, 12.04], [-5.49, 9.16, 12.04], [-5.49, 9.16, 14.63], [-3.66, 7.33, 14.63], [-7.33, 7.33, 17.22], [-5.49, 9.16, 17.22], [-5.49, 9.15, 19.63], [-7.31, 7.37, 19.85], [-7.07, 7.54, 22.32], [-5.17, 9.29, 23.13], [-3.67, 14.65, 6.97], [-5.5, 12.82, 6.78], [-5.49, 12.82, 9.39], [-7.33, 14.65, 9.47], [-7.33, 10.99, 12.04], [-5.49, 12.82, 12.04], [-5.49, 12.82, 14.63], [-3.66, 10.99, 14.63], [-7.33, 10.99, 17.22], [-5.49, 12.82, 17.22], [-5.54, 12.86, 19.78], [-7.34, 10.97, 19.94], [-7.34, 10.94, 22.5], [-5.57, 12.81, 22.4], [-7.33, 7.32, 6.97], [-5.5, 16.48, 6.78], [-5.49, 16.48, 9.39], [-7.33, 18.31, 9.47], [-7.33, 14.65, 12.04], [-5.49, 16.48, 12.04], [-5.49, 16.48, 14.63], [-3.66, 14.65, 14.63], [-7.33, 14.65, 17.22], [-5.49, 16.48, 17.22], [-5.48, 16.49, 19.76], [-7.33, 14.65, 19.95], [-7.19, 14.85, 22.54], [-5.28, 16.54, 22.78], [-0.0, 7.32, 6.97], [-1.83, 5.49, 6.78], [-1.83, 5.49, 9.39], [-3.66, 7.32, 9.47], [-3.66, 3.66, 12.04], [-1.83, 5.49, 12.04], [-1.83, 5.49, 14.63], [-0.0, 3.66, 14.63], [-3.66, 3.66, 17.22], [-1.83, 5.49, 17.22], [-1.86, 5.48, 19.81], [-3.64, 3.63, 19.85], [-4.03, 3.62, 22.28], [-1.95, 5.33, 22.58], [-0.0, 10.99, 6.97], [-1.83, 9.15, 6.78], [-1.83, 9.16, 9.39], [-3.66, 10.99, 9.47], [-3.66, 7.33, 12.04], [-1.83, 9.16, 12.04], [-1.83, 9.16, 14.63], [-0.0, 7.33, 14.63], [-3.66, 7.33, 17.22], [-1.83, 9.16, 17.22], [-1.79, 9.13, 19.72], [-3.66, 7.37, 19.92], [-3.46, 7.34, 22.56], [-1.78, 9.27, 22.29], [-3.67, 3.66, 6.97], [-1.83, 12.82, 6.78], [-1.83, 12.82, 9.39], [-3.66, 14.65, 9.47], [-3.66, 10.99, 12.04], [-1.83, 12.82, 12.04], [-1.83, 12.82, 14.63], [-0.0, 10.99, 14.63], [-3.66, 10.99, 17.22], [-1.83, 12.82, 17.22], [-1.88, 12.85, 19.76], [-3.72, 10.97, 19.7], [-3.66, 11.0, 22.03], [-1.98, 12.74, 22.4], [-3.67, 7.32, 6.97], [-5.5, 5.49, 6.78], [-5.49, 5.49, 9.39], [-7.33, 7.32, 9.47], [-3.66, 14.65, 12.04], [-5.49, 5.49, 12.04], [-5.49, 5.49, 14.63], [-3.66, 3.66, 14.63], [-3.66, 14.65, 17.22], [-5.49, 5.49, 17.22], [-5.5, 5.52, 19.73], [-3.69, 14.69, 19.88], [-3.64, 14.63, 22.49], [-5.46, 5.69, 22.29], [-7.33, 10.99, 6.97], [-9.16, 9.15, 6.78], [-9.16, 9.16, 9.39], [-0.0, 3.66, 9.47], [0.0, 0.0, 12.04], [-9.16, 9.16, 12.04], [-9.16, 9.16, 14.63], [-7.33, 7.33, 14.63], [0.0, 0.0, 17.22], [-9.16, 9.16, 17.22], [-9.18, 9.14, 19.83], [3.64, 10.98, 19.95], [-7.28, 18.19, 22.53], [-9.11, 9.08, 22.42], [-7.33, 14.65, 6.97], [1.83, 5.49, 6.78], [-9.16, 12.82, 9.39], [-0.0, 7.32, 9.47], [-0.0, 3.66, 12.04], [-9.16, 12.82, 12.04], [1.83, 5.49, 14.63], [-7.33, 10.99, 14.63], [-0.0, 3.66, 17.22], [1.83, 5.49, 17.22], [-9.13, 12.81, 19.71], [-0.01, 3.65, 20.01], [-0.02, 3.78, 22.55], [-9.09, 12.79, 23.06], [3.66, 10.99, 6.97], [1.83, 9.15, 6.78], [1.83, 9.16, 9.39], [-0.0, 10.99, 9.47], [-0.0, 7.33, 12.04], [1.83, 9.16, 12.04], [1.83, 9.16, 14.63], [-7.33, 14.65, 14.63], [-0.0, 7.33, 17.22], [1.83, 9.16, 17.22], [1.85, 9.12, 19.83], [0.02, 7.24, 19.91], [-0.21, 7.26, 22.42], [1.87, 9.08, 22.46], [-0.0, 3.66, 6.97], [-1.83, 1.83, 6.78], [-1.83, 1.83, 9.39], [-3.66, 3.66, 9.47], [-0.0, 10.99, 12.04], [-1.83, 1.83, 12.04], [-1.83, 1.83, 14.63], [3.66, 10.99, 14.63], [-0.0, 10.99, 17.22], [-1.83, 1.83, 17.22], [-1.81, 1.83, 19.66], [0.04, 11.02, 19.82], [0.0, 10.97, 22.27], [-2.25, 1.81, 23.19], [-1.19, 3.58, 36.15], [-0.24, 13.54, 36.42], [0.39, 11.58, 34.43], [0.93, 9.46, 34.02], [-3.09, 3.7, 33.69], [-1.53, 11.68, 31.84], [1.16, 12.64, 31.84], [-3.09, 3.71, 30.0], [0.94, 9.47, 29.63], [0.38, 11.59, 29.25], [-1.15, 3.63, 27.42], [-3.92, 2.64, 27.37], [0.35, 11.56, 25.59], [0.85, 9.48, 25.27], [-2.98, 3.72, 24.96], [0.64, 9.08, 36.15], [-2.07, 8.05, 36.42], [-1.44, 6.09, 34.43], [-0.9, 3.97, 34.02], [-1.26, 9.19, 33.69], [-3.37, 6.19, 31.84], [-0.67, 7.15, 31.84], [-1.26, 9.2, 30.0], [-0.89, 3.98, 29.63], [-1.44, 6.09, 29.29], [0.66, 9.09, 27.45], [-2.04, 8.07, 27.36], [-1.46, 6.13, 25.28], [-0.79, 3.96, 25.13], [-1.3, 9.17, 24.84], [-3.94, 5.41, 36.15], [-2.99, 15.37, 36.42], [-2.36, 13.41, 34.43], [-1.81, 11.29, 34.02], [-5.84, 5.53, 33.69], [-4.28, 13.51, 31.84], [-1.58, 14.48, 31.84], [-5.83, 5.54, 30.0], [-1.8, 11.3, 29.63], [-2.36, 13.41, 29.3], [-3.88, 5.46, 27.44], [-2.93, 15.36, 27.34], [-2.32, 13.41, 25.27], [-1.88, 11.24, 25.21], [-5.78, 5.47, 24.82], [-2.11, 10.91, 36.15], [-4.82, 9.88, 36.42], [-4.19, 7.92, 34.43], [-3.64, 5.8, 34.02], [-4.01, 11.02, 33.69], [-6.11, 8.02, 31.84], [-3.42, 8.98, 31.84], [-4.0, 11.04, 30.0], [-3.64, 5.81, 29.63], [-4.19, 7.92, 29.25], [-2.11, 10.92, 27.44], [-4.84, 9.94, 27.38], [-4.26, 7.89, 25.55], [-3.69, 5.77, 25.23], [-4.06, 11.03, 24.98], [-6.69, 7.24, 36.15], [-5.74, 17.21, 36.42], [-5.1, 15.24, 34.43], [-4.56, 13.13, 34.02], [-8.59, 7.36, 33.69], [-7.03, 15.35, 31.84], [-4.33, 16.31, 31.84], [-8.58, 7.37, 30.0], [-4.55, 13.14, 29.63], [-5.1, 15.25, 29.25], [-6.7, 7.23, 27.41], [-5.73, 17.22, 27.33], [-5.1, 15.21, 25.42], [-4.56, 13.07, 25.25], [-8.73, 7.38, 24.85], [-4.85, 12.74, 36.15], [-7.57, 11.71, 36.42], [-6.94, 9.75, 34.43], [-6.39, 7.63, 34.02], [-6.76, 12.86, 33.69], [-8.86, 9.85, 31.84], [-6.16, 10.81, 31.84], [-6.75, 12.87, 30.0], [-6.38, 7.64, 29.63], [-6.94, 9.74, 29.28], [-4.79, 12.8, 27.44], [-7.47, 11.75, 27.37], [-6.96, 9.68, 25.43], [-6.51, 7.51, 25.11], [-6.73, 12.82, 24.85], [-9.43, 9.08, 36.15], [2.5, 11.71, 36.42], [3.14, 9.75, 34.43], [-7.31, 14.96, 34.02], [-0.34, 1.87, 33.69], [1.21, 9.85, 31.84], [-7.08, 18.14, 31.84], [-0.34, 1.88, 30.0], [-7.3, 14.97, 29.63], [3.14, 9.75, 29.27], [-9.4, 9.06, 27.48], [-1.12, 0.78, 27.39], [3.08, 9.73, 25.48], [-7.31, 14.94, 24.98], [-0.28, 1.82, 24.94], [-7.6, 14.57, 36.15], [0.67, 6.22, 36.42], [1.31, 4.26, 34.43], [-9.14, 9.46, 34.02], [1.49, 7.36, 33.69], [-0.62, 4.36, 31.84], [-8.91, 12.64, 31.84], [1.49, 7.37, 30.0], [-9.13, 9.47, 29.63], [1.31, 4.26, 29.23], [-7.57, 14.58, 27.38], [0.66, 6.28, 27.33], [1.36, 4.23, 25.54], [-9.15, 9.44, 25.36], [1.44, 7.44, 24.85]], "relaxed_positions_A": [[-3.67, 10.99, 6.97], [-5.5, 9.15, 6.78], [-5.49, 9.16, 9.39], [-7.33, 10.99, 9.47], [-7.33, 7.33, 12.04], [-5.49, 9.16, 12.04], [-5.49, 9.16, 14.63], [-3.66, 7.33, 14.63], [-7.33, 7.33, 17.22], [-5.49, 9.16, 17.22], [-5.47, 9.15, 19.78], [-7.36, 7.36, 19.74], [-7.16, 7.49, 22.19], [-5.37, 9.2, 22.3], [-3.67, 14.65, 6.97], [-5.5, 12.82, 6.78], [-5.49, 12.82, 9.39], [-7.33, 14.65, 9.47], [-7.33, 10.99, 12.04], [-5.49, 12.82, 12.04], [-5.49, 12.82, 14.63], [-3.66, 10.99, 14.63], [-7.33, 10.99, 17.22], [-5.49, 12.82, 17.22], [-5.55, 12.87, 19.82], [-7.38, 11.01, 19.87], [-7.25, 10.84, 22.6], [-5.56, 12.87, 22.38], [-7.33, 7.32, 6.97], [-5.5, 16.48, 6.78], [-5.49, 16.48, 9.39], [-7.33, 18.31, 9.47], [-7.33, 14.65, 12.04], [-5.49, 16.48, 12.04], [-5.49, 16.48, 14.63], [-3.66, 14.65, 14.63], [-7.33, 14.65, 17.22], [-5.49, 16.48, 17.22], [-5.48, 16.49, 19.87], [-7.33, 14.66, 19.87], [-7.16, 14.89, 22.68], [-5.3, 16.58, 22.64], [-0.0, 7.32, 6.97], [-1.83, 5.49, 6.78], [-1.83, 5.49, 9.39], [-3.66, 7.32, 9.47], [-3.66, 3.66, 12.04], [-1.83, 5.49, 12.04], [-1.83, 5.49, 14.63], [0.0, 3.66, 14.63], [-3.66, 3.66, 17.22], [-1.83, 5.49, 17.22], [-1.88, 5.48, 19.89], [-3.66, 3.62, 19.84], [-4.06, 3.62, 22.36], [-1.97, 5.39, 22.51], [-0.0, 10.99, 6.97], [-1.83, 9.15, 6.78], [-1.83, 9.16, 9.39], [-3.66, 10.99, 9.47], [-3.66, 7.33, 12.04], [-1.83, 9.16, 12.04], [-1.83, 9.16, 14.63], [0.0, 7.33, 14.63], [-3.66, 7.33, 17.22], [-1.83, 9.16, 17.22], [-1.82, 9.12, 19.76], [-3.64, 7.32, 19.78], [-3.56, 7.41, 22.74], [-1.83, 9.24, 22.29], [-3.67, 3.66, 6.97], [-1.83, 12.82, 6.78], [-1.83, 12.82, 9.39], [-3.66, 14.65, 9.47], [-3.66, 10.99, 12.04], [-1.83, 12.82, 12.04], [-1.83, 12.82, 14.63], [0.0, 10.99, 14.63], [-3.66, 10.99, 17.22], [-1.83, 12.82, 17.22], [-1.88, 12.84, 19.79], [-3.68, 11.0, 19.64], [-3.7, 11.01, 22.01], [-1.98, 12.72, 22.32], [-3.67, 7.32, 6.97], [-5.5, 5.49, 6.78], [-5.49, 5.49, 9.39], [-7.33, 7.32, 9.47], [-3.66, 14.65, 12.04], [-5.49, 5.49, 12.04], [-5.49, 5.49, 14.63], [-3.66, 3.66, 14.63], [-3.66, 14.65, 17.22], [-5.49, 5.49, 17.22], [-5.5, 5.53, 19.76], [-3.68, 14.69, 19.82], [-3.64, 14.62, 22.62], [-5.51, 5.67, 22.29], [-7.33, 10.99, 6.97], [-9.16, 9.15, 6.78], [-9.16, 9.16, 9.39], [-0.0, 3.66, 9.47], [0.0, 0.0, 12.04], [-9.16, 9.16, 12.04], [-9.16, 9.16, 14.63], [-7.33, 7.33, 14.63], [0.0, 0.0, 17.22], [-9.16, 9.16, 17.22], [-9.19, 9.17, 19.9], [3.63, 11.0, 19.91], [-7.34, 18.18, 22.56], [-9.19, 9.1, 22.47], [-7.33, 14.65, 6.97], [1.83, 5.49, 6.78], [-9.16, 12.82, 9.39], [-0.0, 7.32, 9.47], [0.0, 3.66, 12.04], [-9.16, 12.82, 12.04], [1.83, 5.49, 14.63], [-7.33, 10.99, 14.63], [0.0, 3.66, 17.22], [1.83, 5.49, 17.22], [-9.13, 12.81, 19.75], [-0.02, 3.66, 20.01], [-0.06, 3.87, 22.76], [-9.04, 12.73, 23.21], [3.66, 10.99, 6.97], [1.83, 9.15, 6.78], [1.83, 9.16, 9.39], [-0.0, 10.99, 9.47], [0.0, 7.33, 12.04], [1.83, 9.16, 12.04], [1.83, 9.16, 14.63], [-7.33, 14.65, 14.63], [0.0, 7.33, 17.22], [1.83, 9.16, 17.22], [1.84, 9.12, 19.87], [0.02, 7.24, 19.88], [-0.22, 7.29, 22.46], [1.85, 9.06, 22.41], [-0.0, 3.66, 6.97], [-1.83, 1.83, 6.78], [-1.83, 1.83, 9.39], [-3.66, 3.66, 9.47], [0.0, 10.99, 12.04], [-1.83, 1.83, 12.04], [-1.83, 1.83, 14.63], [3.66, 10.99, 14.63], [0.0, 10.99, 17.22], [-1.83, 1.83, 17.22], [-1.82, 1.84, 19.73], [0.04, 11.01, 19.82], [-0.04, 10.96, 22.35], [-2.2, 1.74, 23.25], [-1.15, 3.57, 36.22], [-0.2, 13.53, 36.48], [0.44, 11.57, 34.49], [0.98, 9.45, 34.08], [-3.05, 3.68, 33.75], [-1.49, 11.67, 31.9], [1.21, 12.63, 31.9], [-3.04, 3.69, 30.06], [0.99, 9.46, 29.69], [0.43, 11.57, 29.3], [-1.11, 3.6, 27.45], [-3.85, 2.6, 27.44], [0.4, 11.54, 25.62], [0.93, 9.46, 25.29], [-2.93, 3.7, 25.0], [0.69, 9.06, 36.22], [-2.03, 8.03, 36.48], [-1.4, 6.07, 34.49], [-0.85, 3.95, 34.08], [-1.21, 9.18, 33.75], [-3.32, 6.17, 31.9], [-0.62, 7.13, 31.9], [-1.21, 9.19, 30.06], [-0.84, 3.96, 29.69], [-1.39, 6.07, 29.34], [0.67, 9.07, 27.5], [-1.99, 8.08, 27.45], [-1.44, 6.12, 25.42], [-0.74, 3.99, 25.13], [-1.25, 9.17, 24.89], [-3.89, 5.4, 36.22], [-2.94, 15.36, 36.48], [-2.31, 13.4, 34.49], [-1.77, 11.28, 34.08], [-5.79, 5.51, 33.75], [-4.23, 13.5, 31.9], [-1.54, 14.46, 31.9], [-5.79, 5.53, 30.06], [-1.76, 11.29, 29.69], [-2.31, 13.39, 29.34], [-3.87, 5.4, 27.5], [-2.89, 15.36, 27.43], [-2.32, 13.38, 25.44], [-1.84, 11.25, 25.23], [-5.69, 5.47, 24.85], [-2.06, 10.89, 36.22], [-4.78, 9.86, 36.48], [-4.14, 7.9, 34.49], [-3.6, 5.78, 34.08], [-3.96, 11.01, 33.75], [-6.07, 8.0, 31.9], [-3.37, 8.97, 31.9], [-3.96, 11.02, 30.06], [-3.59, 5.79, 29.69], [-4.15, 7.91, 29.31], [-2.06, 10.89, 27.49], [-4.76, 9.95, 27.5], [-4.25, 7.85, 25.77], [-3.61, 5.73, 25.3], [-4.02, 10.96, 25.04], [-6.64, 7.23, 36.22], [-5.69, 17.19, 36.48], [-5.06, 15.23, 34.49], [-4.51, 13.11, 34.08], [-8.54, 7.35, 33.75], [-6.98, 15.33, 31.9], [-4.29, 16.29, 31.9], [-8.54, 7.36, 30.06], [-4.51, 13.12, 29.69], [-5.06, 15.24, 29.29], [-6.67, 7.15, 27.48], [-5.67, 17.23, 27.42], [-5.07, 15.18, 25.61], [-4.51, 13.02, 25.27], [-8.66, 7.36, 24.86], [-4.81, 12.72, 36.22], [-7.52, 11.7, 36.48], [-6.89, 9.73, 34.49], [-6.35, 7.62, 34.08], [-6.71, 12.84, 33.75], [-8.81, 9.84, 31.9], [-6.12, 10.8, 31.9], [-6.7, 12.85, 30.06], [-6.34, 7.63, 29.69], [-6.9, 9.72, 29.32], [-4.78, 12.75, 27.49], [-7.45, 11.76, 27.47], [-6.91, 9.64, 25.7], [-6.42, 7.56, 25.16], [-6.66, 12.79, 24.9], [-9.39, 9.06, 36.22], [2.55, 11.7, 36.48], [3.18, 9.73, 34.49], [-7.26, 14.94, 34.08], [-0.3, 1.85, 33.75], [1.26, 9.84, 31.9], [-7.03, 18.12, 31.9], [-0.29, 1.86, 30.06], [-7.25, 14.95, 29.69], [3.18, 9.73, 29.3], [-9.4, 9.02, 27.54], [-1.11, 0.8, 27.45], [3.14, 9.72, 25.64], [-7.25, 14.95, 25.02], [-0.2, 1.79, 24.96], [-7.56, 14.55, 36.22], [0.72, 6.2, 36.48], [1.35, 4.24, 34.49], [-9.09, 9.45, 34.08], [1.53, 7.35, 33.75], [-0.57, 4.34, 31.9], [-8.86, 12.63, 31.9], [1.54, 7.36, 30.06], [-9.08, 9.46, 29.69], [1.35, 4.25, 29.28], [-7.54, 14.54, 27.42], [0.71, 6.27, 27.41], [1.4, 4.2, 25.63], [-9.08, 9.42, 25.39], [1.5, 7.44, 24.89]], "largest_force_eV_per_A": 0.036}, "run_times": ["structure search with the learned potential PET-MAD and D3 (274 atoms): 291 s on 16 vCPUs (Intel Xeon).", "r²SCAN+rVV10 potentials and edges of a bulk crystal in our DFT code (2 atoms): 3 s on 16 vCPUs (AMD EPYC).", "HSE06 band edges of a bulk crystal in our DFT code (2 atoms): 4 s on 16 vCPUs (AMD EPYC).", "r²SCAN+rVV10 relaxation of a slab in our DFT code, 5 runs (120 to 274 atoms): 72 to 3,969 s each on 16 vCPUs (AMD EPYC, Intel Xeon).", "r²SCAN+rVV10 single point of a slab in our DFT code, 2 runs (274 atoms): 1,059 to 1,471 s each on 60 vCPUs (Intel Xeon).", "r²SCAN+rVV10 single point of a slab in our DFT code, 3 runs (120 to 154 atoms): 142 to 884 s each on 16 vCPUs (AMD EPYC, Intel Xeon)."]}